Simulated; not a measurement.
{"material": "P4/mbm Ta₃B₂(100) on I4/mmm Sr₂TiO₄(110)", "family": "metals on semiconductors and insulators", "design": {"substrate": "Sr2TiO4", "film": "Ta3B2", "fit": 1}, "method": "One abrupt interface between two stoichiometric slabs in vacuum, at 0 K, with the film strained to the substrate. Indices are on the axes of each space group's standard setting. Each crystal was relaxed beforehand in r²SCAN+rVV10 in VASP. The learned potential PET-MAD ranked its faces and endings, and with D3 chose the arrangement, and but for magnetic metals and some other magnets set the film's thinning and inner displacements and each slab's far face, which DFT holds as they are. r²SCAN+rVV10 in our DFT code (PAW, 480 eV, dipole correction) relaxed up to 6 Å on each side of the interface, and the same atoms of each slab alone, for up to three pairs of endings. The values are those of the pair with the highest work of separation less the cost of its two cuts, which is the potential's less what the bare slabs gain in DFT. Band edges are those of the unstrained bulk crystals in HSE06, plus any spin–orbit shift from r²SCAN in VASP, lined up by the atoms' potentials in each slab's middle, and followed to the interface along any field there.", "check_against_measurements": {"summary": "The barriers were compared with published measurements on 249 pairs, whatever face was measured and with a pair's two barriers related by its measured gap, and were 0.45 eV off for electrons and 0.53 for holes (root mean square), with the largest misses on wide gaps. Their differences between two substrates under one metal beat predicting none, though for electrons only narrowly without the gaps of over 5 eV, but those between two metals on one substrate didn't: they were 0.44 eV off against 0.38, though 70% of those measured at 0.2 eV or more had the right sign. The works were compared with those of 62 pairs, mostly from liquid drops on ceramics or glass and then raised by 28% (the median by which the solid metals' calculated surface energies exceed their liquids' measured surface tensions), and were 0.76 J/m² too high on average, most of all on nitrides, SiC and diamond, and their differences were worse than predicting none (1.04 against 0.54 J/m²). The dipole is unchecked. Where two metals' barriers were calculated to differ by 0.65 eV or more, the measured difference was typically a third of that, so a ranking of metals is the calculation's, and may not hold in real contacts. The 25 electron barriers that were calculated at 0.6 eV or less, with 1.5 eV or more for holes, were 0.5 eV too low on average. About a fifth of the library was added after this comparison: most of its magnets, ordered alloys and semimetals, every crystal of over 24 atoms, and those with Pr, Nd or a noble gas. Eleven electron barriers with those metals, seven of them Cr's, were then 0.77 eV off, or 0.43 without Cr on BN, which was 2.2 eV too low. Three more were stopped unfinished.", "properties": {"electron barrier": {"bar": "missed, with an error in a change of substrate of 0.63 eV, against a bar of 0.40 and 1.31 for predicting no change", "least_change_taken_as_resolved": "0.65 eV"}, "hole barrier": {"bar": "missed, with an error in a change of substrate of 0.80 eV, against a bar of 0.40 and 1.71 for predicting no change", "least_change_taken_as_resolved": "0.8 eV"}}, "failed": {"a barrier's change between two metals on one substrate": "an error of 0.44 eV, against a bar of 0.40 and 0.38 for predicting no change", "work of separation": "an error in a change of 1.04 J/m², against a bar of 0.45 and 0.54 for predicting no change"}}, "known_limit": "Against measurements of liquid metals on crystals with a gap, this method's works of separation did worse than predicting no change. They are those of ideal, clean faces, and can be many times the measured ones, above all on diamond, SiC and nitrides. Our DFT code often warns that a k-mesh, which is shifted off Γ, lacks the crystal's symmetry. For 107 bulk crystals with that warning, the HSE06 gaps were within 0.1 eV of VASP's. Its effect on the slabs is untested.", "warnings": ["Nothing tests how far the two crystals would react in time, or whether this interface could be grown. Other faces, endings or oxygen contents can give very different values."], "caution": "Some of these results are doubtful; see the notes after them.", "substrate": {"formula": "Sr2TiO4", "space_group": "I4/mmm", "lattice_lengths_A": [3.881, 3.881, 12.579], "face": "(110)", "cells_in_the_ending": 1, "outer_planes_before_relaxing": "O, Sr₂TiO₂ at 1.4 Å, O₂ at 2.7 Å (the cut goes through a plane of O₂, and leaves it partly filled, with O)", "on_the_relaxed_bare_face": "each element's outermost atom lies at a depth of 0.0 Å for O, 1.1 Å for Ti and 1.1 Å for Sr", "hse06_gap_eV": 3.53, "r2scan_rvv10_gap_without_spin_orbit_coupling_eV": 2.43, "spin_orbit_coupling_included": true, "bare_ionisation_energy_eV": 6.52, "bare_electron_affinity_eV": 2.99}, "film": {"formula": "Ta3B2", "space_group": "P4/mbm", "lattice_lengths_A": [6.169, 6.169, 3.28], "face": "(100)", "cells_in_the_ending": 1, "outer_planes_before_relaxing": "Ta, B at 0.4 Å, Ta at 1.1 Å, B at 1.8 Å", "on_the_relaxed_bare_face": "each element's outermost atom lies at a depth of 0.0 Å for Ta and 0.5 Å for B", "note": "The lattice lengths are the unstrained crystal's, and the bare levels the strained film's.", "bare_work_function_eV": 4.27}, "fit": "5 cells of Ta₃B₂(100) on 3 of Sr₂TiO₄(110), with [01-1] along [1-1-1], in 103.6 Å² and 247 atoms; the film is strained by +4.6% and −2.1% in the plane and −0.3% along its normal", "values": {"electron_barrier_eV": -0.01, "hole_barrier_eV": 3.54, "work_of_separation_J_per_m2": 2.01, "shortest_distance_across_A": 1.94, "interface_dipole_eV": 1.28}, "standard_errors": {"electron_barrier_eV": 0.2, "hole_barrier_eV": 0.2, "interface_dipole_eV": 0.2}, "definitions": {"electron_barrier_eV": "The substrate's conduction edge less the Fermi level.", "hole_barrier_eV": "The Fermi level less the substrate's valence edge.", "work_of_separation_J_per_m2": "The energy to part the interface into two relaxed slabs, with the film still strained.", "shortest_distance_across_A": "The shortest distance between an atom of the substrate and one of the film.", "interface_dipole_eV": "How far joining raises the film's levels against the substrate's, from where a common vacuum level puts them.", "standard_errors": "Rough allowances for tied endings, a field in a slab, charge in r²SCAN's bands or a semimetal's gap on the k-mesh. They aren't statistical, and leave out the method's own error."}, "search": ["the learned potential PET-MAD, with D3's dispersion, relaxed 48 placings of 3 pairs of endings, and has a work of separation of 2.21 J/m² for this one", "Sr₂TiO₄ ends, before relaxing and in one cell of its face, in O, Sr₂TiO₂ at 1.4 Å, O₂ at 2.7 Å (the cut goes through a plane of O₂, and leaves it partly filled, with O)", "Ta₃B₂ ends, before relaxing and in one cell of its face, in Ta, B at 0.4 Å, Ta at 1.1 Å, B at 1.8 Å"], "other_endings": ["in the same DFT with Ta₃B₂ ending in Ta, B at 0.7 Å, Ta at 1.1 Å, Ta at 2.0 Å, which ranks 0.19 J/m² behind: electron barrier −0.02 eV, hole barrier 3.55 eV, dipole +0.68 eV and work of separation 2.11 J/m², with a bare work function of 3.65 eV for Ta₃B₂ and Ta–O nearest across (its joined cell's furthest atom, of O, moved 0.82 Å; less sure, for charge in r²SCAN's own bands and a negative barrier)", "in the same DFT with Ta₃B₂ ending in B, Ta at 0.4 Å, Ta at 1.3 Å, B at 1.7 Å, which ranks 0.29 J/m² behind: electron barrier 0.02 eV, hole barrier 3.52 eV, dipole +1.63 eV and work of separation 1.99 J/m², with a bare work function of 4.63 eV for Ta₃B₂ and B–O nearest across (its joined cell's furthest atom, of O, moved 1.00 Å; less sure, for charge in r²SCAN's own bands)"], "bonding": "shortest distance across 1.94 Å (Ta–O, the film's atom first); contacts within 1.17 times their covalent radii and 0.7 Å of both atoms' shortest: Ta–O 8.7 per nm² at 1.94–2.45 Å, B–Sr 2.9 per nm² at 2.94–3.20 Å, Ta–Sr 2.9 per nm² at 3.31–3.77 Å", "structure": {"cell_A": [[2.744, 6.289, 0.0], [-13.722, 6.289, 0.0], [0.0, 0.0, 44.8]], "symbols": "O Sr Sr Ti O O O O Sr Sr Ti O O O O Sr Sr Ti O O O O Sr Sr Ti O O O O Sr Sr Ti O O O O Sr Sr Ti O O O O Sr Sr Ti O O O O Sr Sr Ti O O O O Sr Sr Ti O O O O Sr Sr Ti O O O O Sr Sr Ti O O O O Sr Sr Ti O O O O Sr Sr Ti O O O O Sr Sr Ti O O O O Sr Sr Ti O O O O Sr Sr Ti O O O O Sr Sr Ti O O O O Sr Sr Ti O O O O Sr Sr Ti O O O O Sr Sr Ti O O O O Sr Sr Ti O O O Ta B Ta B Ta Ta B Ta B Ta Ta B Ta B Ta Ta B Ta B Ta Ta B Ta B Ta Ta B Ta B Ta Ta B Ta B Ta Ta B Ta B Ta Ta B Ta B Ta Ta B Ta B Ta Ta B Ta B Ta Ta B Ta B Ta Ta B Ta B Ta Ta B Ta B Ta Ta B Ta B Ta Ta B Ta B Ta Ta B Ta B Ta Ta B Ta B Ta Ta B Ta B Ta Ta B Ta B Ta", "substrate_atoms": 147, "positions_from_the_learned_potential_A": [[-4.45, 6.29, 6.82], [-8.3, 10.68, 7.95], [-5.56, 8.19, 7.95], [-8.5, 6.29, 7.88], [-8.08, 8.18, 7.88], [-8.08, 4.4, 7.88], [-6.69, 6.29, 9.17], [-3.97, 6.29, 9.42], [-8.22, 4.47, 10.67], [-8.23, 8.11, 10.68], [-5.53, 6.29, 10.62], [-5.46, 8.29, 10.63], [-8.21, 10.58, 10.63], [-4.13, 6.29, 12.07], [-6.87, 6.29, 11.98], [-8.23, 10.75, 13.39], [-5.49, 8.12, 13.39], [-8.23, 6.29, 13.39], [-8.23, 8.28, 13.39], [-8.23, 4.3, 13.39], [-6.86, 6.29, 14.76], [-4.12, 6.29, 14.76], [-8.23, 4.46, 16.14], [-8.23, 8.12, 16.14], [-5.49, 6.29, 16.14], [-5.49, 8.28, 16.14], [-8.23, 10.59, 16.14], [-4.12, 6.29, 17.51], [-6.86, 6.29, 17.51], [-8.23, 10.75, 18.88], [-5.49, 8.12, 18.88], [-8.23, 6.29, 18.88], [-8.23, 8.28, 18.88], [-8.23, 4.3, 18.88], [-6.87, 6.32, 20.35], [-4.13, 6.32, 20.3], [-8.15, 4.48, 21.54], [-8.27, 8.06, 21.56], [-5.41, 6.44, 21.7], [-5.47, 8.37, 21.61], [-8.3, 10.48, 21.57], [-4.01, 6.56, 23.05], [-6.81, 6.61, 23.26], [-8.56, 10.51, 24.71], [-5.13, 8.25, 24.53], [-8.28, 6.26, 24.4], [-8.83, 8.05, 24.82], [-7.54, 4.47, 24.79], [-3.93, 6.33, 25.73], [-9.94, 6.29, 6.82], [-0.07, 4.39, 7.95], [-11.04, 8.19, 7.95], [2.47, 6.29, 7.88], [0.15, 1.89, 7.88], [-10.83, 10.69, 7.88], [-12.18, 6.29, 9.17], [-9.46, 6.29, 9.42], [-10.97, 10.76, 10.67], [0.01, 1.82, 10.68], [-11.02, 6.29, 10.62], [-10.95, 8.29, 10.63], [0.03, 4.29, 10.63], [-9.62, 6.29, 12.07], [-12.36, 6.29, 11.98], [-0.0, 4.46, 13.39], [-10.98, 8.12, 13.39], [0.0, 0.0, 13.39], [-0.0, 1.99, 13.39], [-10.98, 10.59, 13.39], [-12.35, 6.29, 14.76], [-9.61, 6.29, 14.76], [-10.98, 10.75, 16.14], [-0.0, 1.83, 16.14], [-10.98, 6.29, 16.14], [-10.98, 8.28, 16.14], [0.0, 4.3, 16.14], [-9.61, 6.29, 17.51], [-12.35, 6.29, 17.51], [-0.0, 4.46, 18.88], [-10.98, 8.12, 18.88], [0.0, 0.0, 18.88], [-0.0, 1.99, 18.88], [-10.98, 10.59, 18.88], [-12.38, 6.25, 20.35], [-9.63, 6.25, 20.32], [-10.99, 10.69, 21.5], [-0.04, 1.78, 21.51], [-11.01, 6.1, 21.69], [-11.0, 8.17, 21.75], [-0.1, 4.28, 21.54], [-9.56, 5.99, 23.09], [-12.33, 5.98, 23.28], [-0.02, 4.29, 24.09], [-11.24, 8.01, 24.18], [2.47, 6.31, 24.4], [-0.11, 1.82, 24.08], [-11.24, 10.44, 24.82], [-9.51, 5.59, 25.92], [1.04, 6.29, 6.82], [-5.55, 4.39, 7.95], [-2.81, 1.9, 7.95], [-3.02, 6.29, 7.88], [-2.59, 8.18, 7.88], [-2.59, 4.4, 7.88], [-1.2, 6.29, 9.17], [1.52, 6.29, 9.42], [-2.73, 4.47, 10.67], [-2.74, 8.11, 10.68], [-0.04, 6.29, 10.62], [-2.71, 2.0, 10.63], [-5.46, 4.29, 10.63], [1.36, 6.29, 12.07], [-1.39, 6.29, 11.98], [-5.49, 4.46, 13.39], [-2.74, 1.83, 13.39], [-2.74, 6.29, 13.39], [-2.74, 8.28, 13.39], [-2.74, 4.3, 13.39], [-1.37, 6.29, 14.76], [1.37, 6.29, 14.76], [-2.74, 4.46, 16.14], [-2.74, 8.12, 16.14], [-0.0, 6.29, 16.14], [-2.74, 1.99, 16.14], [-5.49, 4.3, 16.14], [1.37, 6.29, 17.51], [-1.37, 6.29, 17.51], [-5.49, 4.46, 18.88], [-2.74, 1.83, 18.88], [-2.74, 6.29, 18.88], [-2.74, 8.28, 18.88], [-2.74, 4.3, 18.88], [-1.4, 6.33, 20.29], [1.34, 6.28, 20.2], [-2.72, 4.52, 21.54], [-2.67, 8.16, 21.59], [0.01, 6.32, 21.6], [-2.66, 2.01, 21.58], [-5.49, 4.4, 21.79], [1.51, 6.02, 22.81], [-1.22, 6.52, 23.09], [-5.19, 4.67, 24.34], [-2.73, 2.09, 24.29], [-2.51, 6.24, 24.52], [-2.51, 8.51, 24.8], [-2.58, 4.46, 24.07], [0.74, 6.31, 25.2], [-4.84, 6.88, 37.98], [-9.71, 5.32, 37.52], [-7.68, 6.79, 37.2], [-5.81, 8.25, 36.33], [-8.19, 4.35, 35.94], [-5.72, 6.22, 35.1], [-8.21, 6.41, 34.67], [-5.21, 8.7, 33.98], [-7.14, 7.23, 33.34], [-7.44, 4.89, 32.91], [-4.97, 6.78, 32.02], [-9.61, 5.36, 31.6], [-7.68, 6.81, 30.94], [-5.74, 8.28, 30.28], [-8.2, 4.33, 29.86], [-5.73, 6.19, 28.99], [-8.25, 6.36, 28.58], [-5.26, 8.64, 27.87], [-7.15, 7.14, 27.39], [-7.43, 4.85, 26.87], [-2.64, 4.36, 37.98], [-4.77, 9.09, 37.52], [-5.48, 4.28, 37.2], [-3.62, 5.73, 36.33], [-3.25, 8.12, 35.94], [-3.52, 3.7, 35.1], [-6.01, 3.89, 34.67], [-3.02, 6.18, 33.98], [-4.95, 4.72, 33.34], [-2.5, 8.66, 32.91], [-2.78, 4.26, 32.02], [-4.67, 9.12, 31.59], [-5.48, 4.28, 30.94], [-3.54, 5.77, 30.25], [-3.27, 8.08, 29.84], [-3.53, 3.73, 28.96], [-6.15, 3.8, 28.62], [-3.11, 6.15, 27.56], [-5.15, 4.58, 27.44], [-5.16, 2.42, 26.83], [-0.45, 1.85, 37.98], [-2.57, 6.58, 37.52], [-3.29, 1.76, 37.2], [-1.42, 3.22, 36.33], [-1.05, 5.61, 35.94], [-1.33, 1.19, 35.1], [-1.07, 7.66, 34.67], [-0.82, 3.67, 33.98], [-2.75, 2.2, 33.34], [-0.31, 6.15, 32.91], [-0.58, 1.74, 32.02], [-2.48, 6.6, 31.58], [-3.3, 1.79, 30.93], [-1.34, 3.28, 30.26], [-1.06, 5.59, 29.81], [-1.31, 1.24, 28.98], [-1.17, 7.63, 28.59], [-0.8, 3.66, 27.74], [-2.86, 2.19, 27.41], [-0.18, 6.26, 26.91], [-11.98, 5.62, 37.98], [-0.38, 4.06, 37.52], [1.65, 5.53, 37.2], [-12.95, 6.99, 36.33], [1.15, 3.09, 35.94], [-10.11, 11.25, 35.1], [1.13, 5.15, 34.67], [-12.35, 7.44, 33.98], [2.19, 5.98, 33.34], [-11.83, 9.92, 32.91], [-9.36, 11.81, 32.02], [-0.28, 4.1, 31.58], [1.66, 5.57, 30.93], [-12.85, 7.06, 30.27], [1.16, 3.1, 29.81], [-10.03, 11.3, 29.03], [1.09, 5.14, 28.54], [-12.33, 7.49, 27.73], [2.27, 6.0, 27.52], [-11.53, 10.13, 26.82], [-7.03, 9.4, 37.98], [-11.9, 7.83, 37.52], [-9.87, 9.31, 37.2], [-8.01, 10.77, 36.33], [-10.38, 6.87, 35.94], [-7.91, 8.73, 35.1], [-10.4, 8.92, 34.67], [-10.15, 4.93, 33.98], [-9.34, 9.75, 33.34], [-9.64, 7.4, 32.91], [-7.17, 9.29, 32.02], [-11.8, 7.88, 31.58], [-9.87, 9.34, 30.95], [-7.91, 10.82, 30.28], [-10.36, 6.87, 29.83], [-7.89, 8.75, 29.0], [-10.42, 8.92, 28.58], [-10.16, 4.94, 27.8], [-9.33, 9.78, 27.47], [-9.43, 7.56, 26.88]], "relaxed_positions_A": [[-4.45, 6.29, 6.82], [-8.3, 10.68, 7.95], [-5.56, 8.19, 7.95], [-8.5, 6.29, 7.88], [-8.08, 8.18, 7.88], [-8.08, 4.4, 7.88], [-6.69, 6.29, 9.17], [-3.97, 6.29, 9.42], [-8.22, 4.47, 10.67], [-8.23, 8.11, 10.68], [-5.53, 6.29, 10.62], [-5.46, 8.29, 10.63], [-8.21, 10.58, 10.63], [-4.13, 6.29, 12.07], [-6.87, 6.29, 11.98], [-8.23, 10.75, 13.39], [-5.49, 8.12, 13.39], [-8.23, 6.29, 13.39], [-8.23, 8.28, 13.39], [-8.23, 4.3, 13.39], [-6.86, 6.29, 14.76], [-4.12, 6.29, 14.76], [-8.23, 4.46, 16.14], [-8.23, 8.12, 16.14], [-5.49, 6.29, 16.14], [-5.49, 8.28, 16.14], [-8.23, 10.59, 16.14], [-4.12, 6.29, 17.51], [-6.86, 6.29, 17.51], [-8.23, 10.75, 18.88], [-5.49, 8.12, 18.88], [-8.23, 6.29, 18.88], [-8.23, 8.28, 18.88], [-8.23, 4.3, 18.88], [-6.86, 6.32, 20.34], [-4.13, 6.32, 20.29], [-8.18, 4.49, 21.53], [-8.3, 8.06, 21.57], [-5.46, 6.44, 21.67], [-5.46, 8.38, 21.59], [-8.28, 10.48, 21.57], [-4.0, 6.61, 23.08], [-6.82, 6.61, 23.23], [-8.59, 10.57, 24.73], [-5.16, 8.27, 24.57], [-8.29, 6.27, 24.4], [-8.85, 8.06, 24.8], [-7.55, 4.49, 24.78], [-3.88, 6.3, 25.75], [-9.94, 6.29, 6.82], [-0.07, 4.39, 7.95], [-11.04, 8.19, 7.95], [2.47, 6.29, 7.88], [0.15, 1.89, 7.88], [-10.83, 10.69, 7.88], [-12.18, 6.29, 9.17], [-9.46, 6.29, 9.42], [-10.97, 10.76, 10.67], [0.01, 1.82, 10.68], [-11.02, 6.29, 10.62], [-10.95, 8.29, 10.63], [0.03, 4.29, 10.63], [-9.62, 6.29, 12.07], [-12.36, 6.29, 11.98], [0.0, 4.46, 13.39], [-10.98, 8.12, 13.39], [0.0, 0.0, 13.39], [0.0, 1.99, 13.39], [-10.98, 10.59, 13.39], [-12.35, 6.29, 14.76], [-9.61, 6.29, 14.76], [-10.98, 10.75, 16.14], [0.0, 1.83, 16.14], [-10.98, 6.29, 16.14], [-10.98, 8.28, 16.14], [0.0, 4.3, 16.14], [-9.61, 6.29, 17.51], [-12.35, 6.29, 17.51], [0.0, 4.46, 18.88], [-10.98, 8.12, 18.88], [0.0, 0.0, 18.88], [0.0, 1.99, 18.88], [-10.98, 10.59, 18.88], [-12.38, 6.25, 20.33], [-9.63, 6.25, 20.3], [-10.98, 10.7, 21.52], [-0.04, 1.76, 21.54], [-11.04, 6.1, 21.7], [-11.0, 8.19, 21.76], [-0.11, 4.27, 21.56], [-9.56, 6.0, 23.09], [-12.36, 6.0, 23.24], [-0.06, 4.28, 24.1], [-11.28, 8.01, 24.18], [2.43, 6.3, 24.51], [-0.15, 1.82, 24.15], [-11.24, 10.46, 24.81], [-9.53, 5.63, 25.92], [1.04, 6.29, 6.82], [-5.55, 4.39, 7.95], [-2.81, 1.9, 7.95], [-3.02, 6.29, 7.88], [-2.59, 8.18, 7.88], [-2.59, 4.4, 7.88], [-1.2, 6.29, 9.17], [1.52, 6.29, 9.42], [-2.73, 4.47, 10.67], [-2.74, 8.11, 10.68], [-0.04, 6.29, 10.62], [-2.71, 2.0, 10.63], [-5.46, 4.29, 10.63], [1.36, 6.29, 12.07], [-1.39, 6.29, 11.98], [-5.49, 4.46, 13.39], [-2.74, 1.83, 13.39], [-2.74, 6.29, 13.39], [-2.74, 8.28, 13.39], [-2.74, 4.3, 13.39], [-1.37, 6.29, 14.76], [1.37, 6.29, 14.76], [-2.74, 4.46, 16.14], [-2.74, 8.12, 16.14], [0.0, 6.29, 16.14], [-2.74, 1.99, 16.14], [-5.49, 4.3, 16.14], [1.37, 6.29, 17.51], [-1.37, 6.29, 17.51], [-5.49, 4.46, 18.88], [-2.74, 1.83, 18.88], [-2.74, 6.29, 18.88], [-2.74, 8.28, 18.88], [-2.74, 4.3, 18.88], [-1.39, 6.32, 20.27], [1.34, 6.28, 20.2], [-2.72, 4.51, 21.5], [-2.68, 8.16, 21.55], [0.03, 6.3, 21.6], [-2.66, 2.02, 21.56], [-5.46, 4.41, 21.8], [1.48, 6.04, 22.81], [-1.26, 6.53, 23.05], [-5.2, 4.68, 24.33], [-2.75, 2.09, 24.21], [-2.6, 6.27, 24.38], [-2.5, 8.52, 24.79], [-2.6, 4.47, 24.03], [0.6, 6.33, 25.09], [-4.79, 6.87, 38.0], [-9.66, 5.31, 37.54], [-7.63, 6.79, 37.22], [-5.76, 8.24, 36.36], [-8.14, 4.34, 35.96], [-5.67, 6.21, 35.13], [-8.16, 6.4, 34.69], [-5.16, 8.69, 34.01], [-7.1, 7.23, 33.37], [-7.39, 4.88, 32.94], [-4.92, 6.77, 32.04], [-9.57, 5.34, 31.6], [-7.64, 6.79, 30.97], [-5.68, 8.26, 30.3], [-8.17, 4.3, 29.86], [-5.69, 6.17, 29.01], [-8.21, 6.36, 28.58], [-5.23, 8.64, 27.86], [-7.08, 7.12, 27.35], [-7.41, 4.85, 26.86], [-2.59, 4.36, 38.0], [-4.72, 9.09, 37.54], [-5.43, 4.27, 37.22], [-3.57, 5.73, 36.36], [-3.2, 8.12, 35.96], [-3.47, 3.7, 35.13], [-5.96, 3.88, 34.69], [-2.97, 6.18, 34.01], [-4.9, 4.71, 33.37], [-2.45, 8.66, 32.94], [-2.73, 4.25, 32.04], [-4.62, 9.1, 31.6], [-5.44, 4.27, 30.97], [-3.49, 5.75, 30.26], [-3.23, 8.06, 29.83], [-3.5, 3.72, 28.98], [-6.11, 3.8, 28.63], [-3.01, 6.13, 27.57], [-5.11, 4.56, 27.42], [-5.12, 2.41, 26.82], [-0.4, 1.84, 38.0], [-2.52, 6.57, 37.54], [-3.24, 1.75, 37.22], [-1.37, 3.21, 36.36], [-1.0, 5.6, 35.96], [-1.28, 1.18, 35.13], [-1.02, 7.66, 34.69], [-0.77, 3.66, 34.01], [-2.7, 2.2, 33.37], [-0.26, 6.14, 32.94], [-0.53, 1.74, 32.04], [-2.43, 6.58, 31.58], [-3.25, 1.77, 30.95], [-1.29, 3.27, 30.28], [-1.03, 5.56, 29.82], [-1.23, 1.24, 29.03], [-1.12, 7.63, 28.6], [-0.7, 3.65, 27.76], [-2.82, 2.18, 27.4], [-0.03, 6.26, 26.93], [-11.93, 5.62, 38.0], [-0.33, 4.05, 37.54], [1.7, 5.53, 37.22], [-12.9, 6.99, 36.36], [1.2, 3.09, 35.96], [-10.06, 11.24, 35.13], [1.17, 5.14, 34.69], [-12.3, 7.44, 34.01], [2.24, 5.97, 33.37], [-11.79, 9.91, 32.94], [-9.31, 11.8, 32.04], [-0.23, 4.08, 31.59], [1.7, 5.56, 30.96], [-12.8, 7.05, 30.28], [1.19, 3.08, 29.83], [-10.0, 11.3, 29.04], [1.18, 5.14, 28.6], [-12.31, 7.51, 27.68], [2.31, 6.01, 27.43], [-11.51, 10.14, 26.82], [-6.99, 9.39, 38.0], [-11.85, 7.83, 37.54], [-9.83, 9.3, 37.22], [-7.96, 10.76, 36.36], [-10.33, 6.86, 35.96], [-7.86, 8.73, 35.13], [-10.35, 8.92, 34.69], [-10.1, 4.92, 34.01], [-9.29, 9.74, 33.37], [-9.59, 7.4, 32.94], [-7.12, 9.28, 32.04], [-11.75, 7.86, 31.59], [-9.82, 9.32, 30.97], [-7.88, 10.8, 30.29], [-10.35, 6.84, 29.82], [-7.85, 8.74, 29.03], [-10.38, 8.9, 28.61], [-10.08, 4.91, 27.81], [-9.32, 9.79, 27.47], [-9.35, 7.59, 26.86]], "largest_force_eV_per_A": 0.022}, "notes_on_the_results": {"warnings": ["Sr₂TiO₄'s bare levels, and so the dipole, are those of its partly filled plane, and may be far from a real surface's. So may the line-up, where the crystals hardly bond.", "The Fermi level has reached r²SCAN's own conduction band, whose carriers hold it back, so the barriers are less sure. The edges are read just behind the relaxed atoms.", "A negative barrier's size isn't reliable, since the edges were corrected after the charge had settled, and the k-mesh misses the band's extremum. It means that there is little or no barrier, and that the other is about the gap."]}, "run_times": ["structure search with the learned potential PET-MAD and D3 (247 atoms): 461 s on 16 vCPUs (Intel Xeon).", "r²SCAN+rVV10 potentials and edges of a bulk crystal in our DFT code (7 atoms): 4 s on 16 vCPUs (AMD EPYC).", "HSE06 band edges of a bulk crystal in our DFT code (7 atoms): 5 s on 16 vCPUs (AMD EPYC).", "r²SCAN+rVV10 relaxation of a slab in our DFT code, 7 runs (100 to 247 atoms): 104 to 1,565 s each on 16 vCPUs (AMD EPYC, Intel Xeon).", "r²SCAN+rVV10 single point of a slab in our DFT code, 3 runs (247 atoms): 316 to 497 s each on 60 vCPUs (Intel Xeon).", "r²SCAN+rVV10 single point of a slab in our DFT code, 4 runs (100 to 147 atoms): 95 to 404 s each on 16 vCPUs (AMD EPYC, Intel Xeon)."]}